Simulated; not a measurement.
{"formula": "K3Hg2PtO6", "space_group": "C2/m", "property": "band gap", "method": {"name": "HSE06, without phonons or spin–orbit coupling", "program": "dft", "known_error": "In our tests HSE06 and r²SCAN disagreed on which magnets are half-metals, as on Co₂MnSi and Co₂FeSi, and we have no test of one spin's gap against measurement."}, "notes": ["HSE06 exaggerates a metal's splitting of the spins, and can make a half-metal of one that really has no such gap, or no moments.", "The calculation keeps the crystal's symmetry, so it could miss a gap that needs orbitals or charges to order, or atoms to pair.", "Spin–orbit coupling, which is left out, can open a gap in a partly filled 4d or 5d shell.", "The remaining notes are on the crystal's structure and ground state.", "Without a U, r²SCAN can turn an insulating oxide or halide with moments into a metal.", "r²SCAN can give a metal moments that are too large, or that the real one lacks, and can choose the wrong order."], "caution": "The crystal's structure or ground state is in some doubt; see the notes after the results.", "values": {"band_gap_eV": 0.0, "gap_of_one_spin_eV": 2.63, "sizes_of_the_largest_moments_within_atomic_spheres_μB": {"Pt": 0.29, "O": 0.11}}, "structure": {"cell": {"a": 5.939, "b": 10.406, "c": 6.114, "beta": 107.78}, "sites": [["K", "2a", 0, 0, 0], ["K", "4g", 0, 0.3235, 0], ["Hg", "4h", 0, 0.1626, 0.5], ["Pt", "2d", 0, 0.5, 0.5], ["O", "4i", 0.2887, 0, 0.7002], ["O", "8j", 0.2071, 0.3606, 0.6808]], "relaxed_in": "r²SCAN", "starting_structure": "a guess, made by putting other elements into a known structure and scaling its cell"}, "ground_state": {"method": "r²SCAN", "program": "dft", "energy_above_hull_meV_per_atom": 45, "band_gap_eV": 0.0, "band_gap_with_spin_orbit_eV": 0.0, "magnetic_order": "ferromagnetic", "kind_of_order_is_decided_in_this_method": false}, "notes_on_the_results": {"notes": ["It is a half-metal in HSE06: the majority spin has a gap of 2.63 eV, with the Fermi level about 0.5 eV above the gap's lower edge.", "In r²SCAN it is a half-metal too.", "The remaining notes are on the crystal's structure and ground state.", "The magnetic order is undecided, since the lowest states are too close to rank with confidence.", "The ground state's Fermi level lies about 0.3 eV below a gap of about 1.2 eV, with 1 hole between them for every 12 atoms.", "Spin–orbit coupling takes the ground state's density of states at the Fermi level from 0.38 to 0.49 per eV per atom."]}, "run_times": {"this_property": ["HSE06 single point with band energies (12 atoms, 100 k-points, bands at 15 k-points, spin-polarised): 1.7 min on 16 vCPUs (Intel Xeon).", "PBEsol+U single point (12 atoms, 18 k-points, spin-polarised): 8 s on 4 vCPUs (Intel Xeon).", "HSE06 single point (12 atoms, 100 k-points, spin-polarised): 94 s on 16 vCPUs (Intel Xeon).", "Together these used 53 vCPU-minutes."]}}